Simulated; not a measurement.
{"step": "AlH3* + CuCl* → AlH3Cl* + Cu*", "face": "θ-CuAl₂(101)", "method": "r²SCAN+rVV10 single points in two plane-wave PAW programs, our DFT code and VASP 6.6.1 (at 600 eV, mostly on its GW or hard potentials, with real-space projectors and from a rough start in RPBE), on a saddle and the minima on its two sides, as rev-vdW-DF2 made them from a learned potential's path. They share the slab of 72 atoms, the k-mesh and the smearing. Both values are without spin, so that they can be compared. rev-vdW-DF2 found no moment at the saddle, though r²SCAN may have a lower, magnetic state. The minima needn't be the lowest states of the reactants and products, and a star marks what is adsorbed. This tests the programs, and says nothing of the functional's own error.", "bonded": {"before": "Al to 2 Al and 1 Cu; H to 1 Al (×2); Cu to 5 Al and 1 Cu; Cl to 1 Al", "top": "Al to 2 Al and 1 Cu; H to 1 Al (×2); Cu to 5 Al and 1 Cu; Cl to 1 Al", "after": "Al to 2 Al and 1 Cu; H to 1 Al (×2); Cu to 5 Al and 1 Cu; Cl to 1 Al"}, "top_above_the_minimum_before_it_eV": {"our DFT code": 0.255, "VASP": 0.256, "difference": "0.001 eV, 0.4% of their mean size"}, "top_above_the_minimum_after_it_eV": {"our DFT code": 0.005, "VASP": 0.006, "difference": "0.001 eV, of values near zero"}, "run_times": ["r²SCAN+rVV10 single point on a slab in our DFT code, with a search for lower electronic states, 3 runs (78 atoms): 108 to 249 s each on 16 vCPUs (AMD EPYC, Intel Xeon)."]}